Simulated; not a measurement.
{"property": "nucleation of a metal on a surface: a small cluster, flat against heaped", "metal": "Au", "atoms": 2, "substrate": "β-Si₃N₄(10-10) with 4.5 NH₂ and 4.5 NH per nm²", "series": ["Au clusters on β-Si₃N₄(10-10) with 4.5 NH₂ and 4.5 NH per nm², by the number of atoms", "Clusters of 2 atoms on β-Si₃N₄(10-10) with 4.5 NH₂ and 4.5 NH per nm², by the metal", "Clusters of 2 Au atoms, by the substrate"], "slab": "The slab was cut from the bulk crystal, with six planes of Si. Its lowest layers are held at the bulk's places, and their cut bonds are capped with H. Its top was annealed with the learned potential PET-MAD-S 1.6, and r²SCAN+rVV10 then chose among several forms. Its cell has 120 atoms.", "method": "Plane-wave PAW DFT, with a dipole correction, a 2×2 k-mesh and 0.03 eV of Gaussian smearing, from which the energies are extrapolated to none. r²SCAN+rVV10 (cutoff 510 eV) chose the structures. PBEsol (510 eV) and rev-vdW-DF2 (510 eV) relaxed those again wherever they give a value, with no wider search. All are on r²SCAN+rVV10's lattice. HSE06+D3(BJ) (510 eV) gives single points on r²SCAN+rVV10's structures. In the DFT code each final energy had a search for lower electronic states with collinear spins, which doesn't try every magnetic order. There is no spin–orbit, zero-point or thermal term, and no vibrations were calculated. The free atom is in each method's lowest state, which needn't be the real atom's.", "search": "The learned potentials PET-MAD-S v1.6.0 and PET-OMat-S v1.0.0 (with D3) and a third one relaxed 350 random, grown and altered starts, and any that split or came within 4.3 Å of its periodic image was dropped. r²SCAN+rVV10 at 450 eV on a 1×1 k-mesh shifted off Γ began to relax 16 of their low structures, and went on with 7, of which 4 had the full settings. A potential also chose some of the relaxations' steps, but every structure here ends on DFT's own forces (at most 0.06 eV/Å, or 0.08 in the other relaxed methods).", "definitions": "A cluster is heaped if an atom sits on top of others, or stands over 1.2 Å above one and clearly further from the slab, so an upright one counts. Any other is called flat, and can be tilted, puckered or even three-dimensional. Either may be a saddle. One under which a bond of the slab has parted counts apart, as reacted. Reactions, alloying and defects weren't searched for. But for their difference, the energies are of the lower of flat and heaped, and a positive binding is a gain.", "known_errors": "This method missed our own marks against measurements. In r²SCAN+rVV10, dimers' binding on metals had a median error of 47% (0.09 eV; always guessing the measured median gives 34%), too strong in 6 of 14, with the right sign in 10 of 11 changes over 0.1 eV. Lone atoms' binding, nearly all on metals, had a median error of 26% (0.53 eV; always guessing the measured median gives 15%), too strong in 21 of 26, with the right sign in 48 of 62 changes over 0.1 eV. Whether the flat cluster of six is the lower gave the observed wetting in 50 of 59 pairs, and wrongly said 'wets' in 9 and 'does not wet' in 0, while guessing that metals alone are wetted gets 50. No nitride, silica or passivated face was among these. A search of twice the effort from another seed, on 25 random pairs of this sort, ended over 0.1 eV lower for 8 of 129 structures and as much higher for 1 (by at most 1.2 eV, or 11% of that one's binding against free atoms). It found 6 forms that the first hadn't, and missed 3. With a denser mesh (and a metal one layer thicker) or a wider sheet, the binding per atom of 12 clusters of four against free atoms moved by at most 0.09 eV (2%). Heaped less flat moved by at most 0.11 eV (10% of its mean size), but for one case whose new search missed the lowest heap, by 2.0 eV.", "doubts": ["Some of these results are doubtful; see the notes after them."], "energies_eV": {"heaped less flat, for the whole cluster (positive if flat is lower)": {"r²SCAN+rVV10": 0.8, "PBEsol": 0.81, "rev-vdW-DF2": 0.7, "HSE06+D3(BJ)": 0.68}, "binding per atom, against lone adatoms": {"r²SCAN+rVV10": 1.31, "PBEsol": 1.43, "rev-vdW-DF2": 1.29, "HSE06+D3(BJ)": 1.29}, "binding of the last atom, against a lone adatom": {"r²SCAN+rVV10": 2.61, "PBEsol": 2.85, "rev-vdW-DF2": 2.59, "HSE06+D3(BJ)": 2.59}, "energy per atom over the bulk metal": {"r²SCAN+rVV10": 1.13, "PBEsol": 1.09, "rev-vdW-DF2": 0.92}, "binding per atom, against free atoms": {"r²SCAN+rVV10": 2.68, "PBEsol": 2.65, "rev-vdW-DF2": 2.45, "HSE06+D3(BJ)": 2.45}}, "agreement_on_the_sign": {"heaped less flat, for the whole cluster (positive if flat is lower)": "all 4 methods agree", "binding per atom, against lone adatoms": "all 4 methods agree"}, "structures_in_r²SCAN+rVV10": {"surface_cell_ang": [[11.56, 0.0], [-1.57, 11.45]], "flat": {"shape": "a line", "raised_atoms": 0, "distances_between_neighbours_ang": [2.54], "each_atom's_nearest_in_the_slab_ang": ["N 2.31, H 2.64, H 2.66", "N 2.25, H 2.43, H 2.44"], "heights_over_the_clean_slab's_highest_atom_but_H_ang": [0.51, 0.52], "largest_move_of_a_slab_atom_but_H_ang": 0.5, "bader_charge_e": -0.29, "atoms'_Hirshfeld_moments_muB": [0.0, 0.0], "moment_of_the_cell_muB": 0.0, "highest_filled_and_lowest_empty_level_on_the_mesh_from_the_vacuum_eV": [-4.93, -1.27], "binding_within_the_cluster_lifted_off_and_frozen_eV": 2.45, "binding_of_that_frozen_cluster_to_the_slab_eV": 2.92, "distance_to_its_periodic_image_ang": 10.0, "atoms_from_its_middle_ang": ["Au 0.84 0.95 0.00", "Au -0.85 -0.95 0.00"], "nearest_slab_atoms_ang": ["N -2.32 -2.58 -0.45", "N 2.27 2.70 -0.48", "H -1.05 0.63 -1.84", "H 0.78 -0.97 -1.81", "H 1.73 3.48 -0.10", "H -1.97 -3.45 -0.06", "H -3.23 -2.34 -0.06", "H 3.62 0.45 -0.18", "H 3.14 2.61 0.03", "N 1.49 1.82 -3.00", "H -4.03 -0.45 -0.01", "Si -2.43 -2.69 -2.22", "H -0.48 3.96 -0.16", "H 0.04 -4.12 0.04", "N 0.98 -0.98 -2.81", "N -1.22 0.93 -2.80"]}, "heaped": {"shape": "a line", "raised_atoms": 1, "distances_between_neighbours_ang": [2.49], "each_atom's_nearest_in_the_slab_ang": ["N 2.12, H 2.44", "H 2.93"], "heights_over_the_clean_slab's_highest_atom_but_H_ang": [-0.26, 1.92], "largest_move_of_a_slab_atom_but_H_ang": 0.32, "bader_charge_e": -0.24, "atoms'_Hirshfeld_moments_muB": [0.0, 0.0], "moment_of_the_cell_muB": 0.0, "highest_filled_and_lowest_empty_level_on_the_mesh_from_the_vacuum_eV": [-5.43, -2.26], "binding_within_the_cluster_lifted_off_and_frozen_eV": 2.47, "binding_of_that_frozen_cluster_to_the_slab_eV": 2.1, "distance_to_its_periodic_image_ang": 10.7, "atoms_from_its_middle_ang": ["Au 0.53 -0.28 -1.09", "Au -0.53 0.28 1.09"], "nearest_slab_atoms_ang": ["N 1.28 -0.68 -3.03", "H -1.09 1.23 -2.12", "H 2.03 -1.37 -2.77", "H -1.62 -2.06 -0.30", "H 1.83 2.33 -0.55", "N -0.98 1.30 -3.12", "Si 2.25 0.63 -3.73", "Si 0.26 -1.69 -4.09", "N -0.63 -2.73 -3.05"]}}, "states_in_HSE06+D3(BJ)": {"flat": {"moment_of_the_cell_muB": 0.0, "highest_filled_and_lowest_empty_level_on_the_mesh_from_the_vacuum_eV": [-5.31, -1.12]}, "heaped": {"moment_of_the_cell_muB": 0.0, "highest_filled_and_lowest_empty_level_on_the_mesh_from_the_vacuum_eV": [-5.96, -1.94]}, "clean slab": {"band_edges_from_the_vacuum_on_a_2x2_mesh_through_Gamma_eV": [-5.44, -0.76]}, "D3's_part_of_heaped_less_flat_which_can_jump_with_coordination_eV": 0.1}, "lone_adatom": {"binding_against_the_free_atom_eV": {"r²SCAN+rVV10": 1.38, "PBEsol": 1.22, "rev-vdW-DF2": 1.16, "HSE06+D3(BJ)": 1.15}, "in_r²SCAN+rVV10": {"each_atom's_nearest_in_the_slab_ang": ["N 2.20"], "heights_over_the_clean_slab's_highest_atom_but_H_ang": [0.67], "largest_move_of_a_slab_atom_but_H_ang": 0.31, "bader_charge_e": -0.24, "atoms'_Hirshfeld_moments_muB": [0.7], "moment_of_the_cell_muB": 1.0, "highest_filled_and_lowest_empty_level_on_the_mesh_from_the_vacuum_eV": [-4.37, -2.77]}}, "free_atom's_unpaired_electrons": {"r²SCAN+rVV10": 1.0, "PBEsol": 1.0, "rev-vdW-DF2": 1.0, "HSE06+D3(BJ)": 1.0}, "bulk_metal_cohesive_energy_eV": {"r²SCAN+rVV10": 3.82, "PBEsol": 3.73, "rev-vdW-DF2": 3.37}, "clean_slab_in_r²SCAN+rVV10": {"band_edges_from_the_vacuum_on_a_2x2_mesh_through_Gamma_eV": [-4.8, -0.71]}, "notes_on_the_results": {"doubts": ["Under the lone adatom, a slab atom over 4.5 Å away moved by 1.4 Å, so its energy may include a change of the surface itself.", "Under the flat cluster, a slab atom over 4.5 Å away moved by 1.2 Å, so its energy may include a change of the surface itself.", "Under the heaped cluster, a slab atom over 4.5 Å away moved by 1.0 Å, so its energy may include a change of the surface itself."]}, "run_times": ["relaxations with a learned potential, and not DFT, 5 runs (121 to 122 atoms): 1 to 14 s each on one shared H100.", "search for a cluster's structures on the learned potential PET-MAD-S v1.6.0, 2 runs (121 to 122 atoms): 441 to 618 s each on 8 vCPUs (AMD EPYC, Intel Xeon).", "search for a cluster's structures on the learned potential PET-OMat-S v1.0.0, 2 runs (121 to 122 atoms): 412 to 656 s each on 8 vCPUs (Intel Xeon).", "r²SCAN+rVV10 points of a first look at a cluster, in the DFT code, 7 runs (121 to 122 atoms): 10 to 20 s each on one H100.", "r²SCAN+rVV10 points of a first look at a cluster (first steps chosen on PET-MAD-S v1.6.0, corrected to them), in the DFT code, 8 runs (121 to 122 atoms): 19 to 27 s each on one H100.", "r²SCAN+rVV10 points of a first look at a cluster (first steps chosen on PET-OMat-S v1.0.0, corrected to them), in the DFT code, 9 runs (121 to 122 atoms): 18 to 36 s each on one H100.", "r²SCAN+rVV10 points that relax a cluster, in the DFT code, 5 runs (121 to 122 atoms): 9 to 15 s each on one H100.", "r²SCAN+rVV10 points that relax a cluster (first steps chosen on PET-MAD-S v1.6.0, corrected to them), in the DFT code (122 atoms): 19 s on one H100.", "r²SCAN+rVV10 points that relax a cluster, with the search for lower states, in the DFT code, 3 runs (121 to 122 atoms): 20 to 29 s each on one H100.", "r²SCAN+rVV10 points that relax a cluster, with the search for lower states (first steps chosen on PET-MAD-S v1.6.0, corrected to them), in the DFT code, 2 runs (122 atoms): 27 to 44 s each on one H100.", "PBEsol points that relax a cluster, with the search for lower states, in the DFT code, 2 runs (121 to 122 atoms): 19 to 22 s each on one H100.", "rev-vdW-DF2 points that relax a cluster, with the search for lower states, in the DFT code, 2 runs (121 to 122 atoms): 22 s each on one H100.", "HSE06+D3(BJ) single point of a cluster on its slab, with the search for lower states, in the DFT code, 3 runs (121 to 122 atoms): 35 to 47 s each on one H100.", "r²SCAN+rVV10 single points of a cluster lifted off its slab, with the search for lower states, in the DFT code, 2 runs (2 atoms): 10 to 12 s each on one H100.", "PBEsol points that relax a cluster, with the search for lower states (first steps chosen on PET-MAD-S v1.6.0, corrected to them), in the DFT code (122 atoms): 43 s on one H100.", "rev-vdW-DF2 points that relax a cluster, with the search for lower states (first steps chosen on PET-MAD-S v1.6.0, corrected to them), in the DFT code (122 atoms): 40 s on one H100.", "r²SCAN+rVV10 relaxation of a clean slab (120 atoms): 208 s on 16 vCPUs (Intel Xeon).", "test of whether clusters break a slab's bonds, on the learned potential PET-MAD-S v1.6.0 (124 atoms): 305 s on 4 vCPUs (Intel Xeon).", "test of whether clusters break a slab's bonds, on the learned potential PET-OMat-S v1.0.0 (124 atoms): 240 s on 4 vCPUs (Intel Xeon).", "drawing of a cluster's random starts, 14 runs (121 to 126 atoms): 2 to 4 s each on 4 vCPUs (AMD EPYC, Intel Xeon).", "PBEsol relaxation of a clean slab, 2 runs (120 atoms): 81 to 234 s each on 16 vCPUs (Intel Xeon).", "rev-vdW-DF2 relaxation of a clean slab, 2 runs (120 atoms): 147 to 148 s each on 16 vCPUs (AMD EPYC, Intel Xeon).", "r²SCAN+rVV10 single point of a clean slab, with the search for lower states, in the DFT code (120 atoms): 169 s on 16 vCPUs (Intel Xeon).", "r²SCAN+rVV10 states of a free atom in the DFT code (1 atoms): 33 s on 8 vCPUs (AMD EPYC).", "r²SCAN+rVV10 relaxation of a bulk metal in the DFT code (1 atoms): 11 s on 8 vCPUs (AMD EPYC).", "r²SCAN+rVV10 single point of a clean slab, for its band edges, in the DFT code (120 atoms): 8 s on one H200.", "PBEsol single point of a clean slab, with the search for lower states, in the DFT code (120 atoms): 57 s on 16 vCPUs (AMD EPYC).", "PBEsol states of a free atom in the DFT code (1 atoms): 11 s on 8 vCPUs (AMD EPYC).", "PBEsol relaxation of a bulk metal in the DFT code (1 atoms): 8 s on 8 vCPUs (AMD EPYC).", "rev-vdW-DF2 single point of a clean slab, with the search for lower states, in the DFT code (120 atoms): 72 s on 16 vCPUs (AMD EPYC).", "rev-vdW-DF2 states of a free atom in the DFT code (1 atoms): 26 s on 8 vCPUs (AMD EPYC).", "rev-vdW-DF2 relaxation of a bulk metal in the DFT code (1 atoms): 9 s on 8 vCPUs (AMD EPYC).", "HSE06+D3(BJ) single point of a clean slab, with the search for lower states, in the DFT code (120 atoms): 41 s on one H200.", "HSE06+D3(BJ) states of a free atom in the DFT code (1 atoms): 36 s on 8 vCPUs (AMD EPYC).", "HSE06+D3(BJ) single point of a clean slab, for its band edges, in the DFT code (120 atoms): 10 s on one H200."]}